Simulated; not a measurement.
{"series": "Diffusion of P in place of Si, with one Si vacancy, along interfaces of MoSi2 (C11b)", "what_changes": "the liner or cap", "about": "These values are gathered from the members' own records, and the series may have further members that aren't given here. A pair of members is compared in the methods that have both. The methods disagree on it if two put it in opposite orders, each by more than any stated margin, and it's otherwise too close to tell if one is within that margin. Signs are counted likewise. A percentage is null where the mean size is within the margin. Agreement between methods doesn't show that they're right.", "quantities": [{"quantity": "migration barrier in the easiest direction, in eV", "methods_and_checks": ["r²SCAN forms and saddles in the DFT code, from a learned potential's search, with the other methods as single points on those structures, scaled to their own lattices. They're at 0 K, with one defect in a small periodic cell. Each migration barrier counts from the lowest state in its own cell, so an interface that binds the mover can have a higher one than the crystal and still carry more. A migration barrier leaves out the cost of forming the defect. Antisites weren't sought beside a guest, while one of the host's own defects stands for any small group that was found with that atom less or more. Guests weren't tried inside the liner or cap. This sort missed its lab check, of activation energies along wires' interfaces. Differences between liners or caps were off by 0.39 eV, or 128% of their measured size. Real liners and caps are often amorphous, and ours are crystals."], "members": [{"member": "coincidence interface of tetragonal MoSi2(110) with N-terminated TiN(111)", "r²SCAN": 1.94, "PBEsol": 1.86, "RPBE": 1.88}, {"member": "coincidence interface of tetragonal MoSi2(110) with O-terminated α-quartz SiO2(0001)", "note": "The clean interface already has Mo on a site of the crystal's Si (1.3 Å from the plane). Sites here are named by their atoms in the clean cell. So a guest or vacancy in such an atom's place is really on the other sublattice, and its binding includes that antisite's removal, while the other element in its place restores the crystal's order.", "r²SCAN": 2.69, "PBEsol": 2.76, "RPBE": 2.61}, {"member": "coincidence interface of tetragonal MoSi2(110) with Si-terminated 3C-SiC(111)", "r²SCAN": 1.87, "PBEsol": 1.51, "RPBE": 1.62}, {"member": "coincidence interface of tetragonal MoSi2(110) with Ta-terminated WC-type TaN(0001)", "r²SCAN": 1.97, "PBEsol": 1.98, "RPBE": 1.8}, {"member": "coincidence interface of tetragonal MoSi2(110) with Ti-terminated TiN(111)", "r²SCAN": 2.11, "PBEsol": 2.09, "RPBE": 1.95}, {"member": "coincidence interface of tetragonal MoSi2(110) with β-Si3N4(0001)", "r²SCAN": 1.93, "PBEsol": 1.96, "RPBE": 1.83}], "agreement": {"margin": 0.05, "all methods": {"on_each_member's_sign": {"agree": 6, "disagree": 0}, "on_each_pair's_order": {"agree": 12, "disagree": 1, "too_close_to_tell": 2}}, "PBEsol against r²SCAN": {"on_each_member's_sign": {"agree": 6, "disagree": 0}, "on_each_pair's_order": {"agree": 12, "disagree": 0, "too_close_to_tell": 3}, "mean_difference": -0.0583, "mean_absolute_difference_as_percent_of_the_mean_size": 4.6, "mean_absolute_difference_in_changes_between_members_as_percent_of_their_mean_size": 53.7}, "RPBE against r²SCAN": {"on_each_member's_sign": {"agree": 6, "disagree": 0}, "on_each_pair's_order": {"agree": 12, "disagree": 0, "too_close_to_tell": 3}, "mean_difference": -0.137, "mean_absolute_difference_as_percent_of_the_mean_size": 6.6, "mean_absolute_difference_in_changes_between_members_as_percent_of_their_mean_size": 27.4}}}, {"quantity": "segregation energy of the lowest state, in eV (negative where it's bound)", "methods_and_checks": ["r²SCAN forms and saddles in the DFT code, from a learned potential's search, with the other methods as single points on those structures, scaled to their own lattices. They're at 0 K, with one defect in a small periodic cell. Each migration barrier counts from the lowest state in its own cell, so an interface that binds the mover can have a higher one than the crystal and still carry more. A migration barrier leaves out the cost of forming the defect. Antisites weren't sought beside a guest, while one of the host's own defects stands for any small group that was found with that atom less or more. Guests weren't tried inside the liner or cap. This sort missed its lab check, of activation energies along wires' interfaces. Differences between liners or caps were off by 0.39 eV, or 128% of their measured size. Real liners and caps are often amorphous, and ours are crystals. The perfect crystal's energy, from which a segregation energy counts, is corrected to a cell of 432 sites, by a method's own change there, or else by that of r²SCAN (or RPBE, for RPBE+D4). In MoSi2 and WSi2 a defect's energy can converge slowly with the cell's size. So a weak binding's sign may differ at a lower coverage. "], "members": [{"member": "coincidence interface of tetragonal MoSi2(110) with N-terminated TiN(111)", "r²SCAN": -1.21, "PBEsol": -0.93, "RPBE": -1.18}, {"member": "coincidence interface of tetragonal MoSi2(110) with O-terminated α-quartz SiO2(0001)", "note": "The clean interface already has Mo on a site of the crystal's Si (1.3 Å from the plane). Sites here are named by their atoms in the clean cell. So a guest or vacancy in such an atom's place is really on the other sublattice, and its binding includes that antisite's removal, while the other element in its place restores the crystal's order.", "r²SCAN": -1.17, "PBEsol": -1.1, "RPBE": -1.09}, {"member": "coincidence interface of tetragonal MoSi2(110) with Si-terminated 3C-SiC(111)", "r²SCAN": -1.04, "PBEsol": -0.66, "RPBE": -0.81}, {"member": "coincidence interface of tetragonal MoSi2(110) with Ta-terminated WC-type TaN(0001)", "r²SCAN": -1.68, "PBEsol": -1.68, "RPBE": -1.58}, {"member": "coincidence interface of tetragonal MoSi2(110) with Ti-terminated TiN(111)", "r²SCAN": -1.45, "PBEsol": -1.39, "RPBE": -1.35}, {"member": "coincidence interface of tetragonal MoSi2(110) with β-Si3N4(0001)", "r²SCAN": -0.52, "PBEsol": -0.43, "RPBE": -0.51}], "agreement": {"margin": 0.05, "all methods": {"on_each_member's_sign": {"agree": 6, "disagree": 0}, "on_each_pair's_order": {"agree": 14, "disagree": 1}}, "PBEsol against r²SCAN": {"on_each_member's_sign": {"agree": 6, "disagree": 0}, "on_each_pair's_order": {"agree": 14, "disagree": 0, "too_close_to_tell": 1}, "mean_difference": 0.147, "mean_absolute_difference_as_percent_of_the_mean_size": 12.4, "mean_absolute_difference_in_changes_between_members_as_percent_of_their_mean_size": 36.5}, "RPBE against r²SCAN": {"on_each_member's_sign": {"agree": 6, "disagree": 0}, "on_each_pair's_order": {"agree": 14, "disagree": 0, "too_close_to_tell": 1}, "mean_difference": 0.0917, "mean_absolute_difference_as_percent_of_the_mean_size": 7.8, "mean_absolute_difference_in_changes_between_members_as_percent_of_their_mean_size": 18.8}}}, {"quantity": "migration barrier in the easiest direction less the perfect crystal's, in eV", "methods_and_checks": ["r²SCAN forms and saddles in the DFT code, from a learned potential's search, with the other methods as single points on those structures, scaled to their own lattices. They're at 0 K, with one defect in a small periodic cell. Each migration barrier counts from the lowest state in its own cell, so an interface that binds the mover can have a higher one than the crystal and still carry more. A migration barrier leaves out the cost of forming the defect. Antisites weren't sought beside a guest, while one of the host's own defects stands for any small group that was found with that atom less or more. Guests weren't tried inside the liner or cap. This sort missed its lab check, of activation energies along wires' interfaces. Differences between liners or caps were off by 0.39 eV, or 128% of their measured size. Real liners and caps are often amorphous, and ours are crystals."], "members": [{"member": "coincidence interface of tetragonal MoSi2(110) with N-terminated TiN(111)", "r²SCAN": 1.08, "PBEsol": 1.03, "RPBE": 1.11}, {"member": "coincidence interface of tetragonal MoSi2(110) with O-terminated α-quartz SiO2(0001)", "note": "The clean interface already has Mo on a site of the crystal's Si (1.3 Å from the plane). Sites here are named by their atoms in the clean cell. So a guest or vacancy in such an atom's place is really on the other sublattice, and its binding includes that antisite's removal, while the other element in its place restores the crystal's order.", "r²SCAN": 1.83, "PBEsol": 1.93, "RPBE": 1.84}, {"member": "coincidence interface of tetragonal MoSi2(110) with Si-terminated 3C-SiC(111)", "r²SCAN": 1.01, "PBEsol": 0.69, "RPBE": 0.85}, {"member": "coincidence interface of tetragonal MoSi2(110) with Ta-terminated WC-type TaN(0001)", "r²SCAN": 1.11, "PBEsol": 1.15, "RPBE": 1.04}, {"member": "coincidence interface of tetragonal MoSi2(110) with Ti-terminated TiN(111)", "r²SCAN": 1.26, "PBEsol": 1.26, "RPBE": 1.18}, {"member": "coincidence interface of tetragonal MoSi2(110) with β-Si3N4(0001)", "r²SCAN": 1.07, "PBEsol": 1.13, "RPBE": 1.06}], "agreement": {"margin": 0.05, "all methods": {"on_each_member's_sign": {"agree": 6, "disagree": 0}, "on_each_pair's_order": {"agree": 12, "disagree": 1, "too_close_to_tell": 2}}, "PBEsol against r²SCAN": {"on_each_member's_sign": {"agree": 6, "disagree": 0}, "on_each_pair's_order": {"agree": 12, "disagree": 0, "too_close_to_tell": 3}, "mean_difference": -0.0283, "mean_absolute_difference_as_percent_of_the_mean_size": 7.7, "mean_absolute_difference_in_changes_between_members_as_percent_of_their_mean_size": 52.6}, "RPBE against r²SCAN": {"on_each_member's_sign": {"agree": 6, "disagree": 0}, "on_each_pair's_order": {"agree": 12, "disagree": 0, "too_close_to_tell": 3}, "mean_difference": -0.0467, "mean_absolute_difference_as_percent_of_the_mean_size": 4.9, "mean_absolute_difference_in_changes_between_members_as_percent_of_their_mean_size": 27.2}}}, {"quantity": "activation energy of that mover's dilute flux in the easiest direction less the perfect crystal's, in eV (with the segregation energy counted)", "methods_and_checks": ["r²SCAN forms and saddles in the DFT code, from a learned potential's search, with the other methods as single points on those structures, scaled to their own lattices. They're at 0 K, with one defect in a small periodic cell. Each migration barrier counts from the lowest state in its own cell, so an interface that binds the mover can have a higher one than the crystal and still carry more. A migration barrier leaves out the cost of forming the defect. Antisites weren't sought beside a guest, while one of the host's own defects stands for any small group that was found with that atom less or more. Guests weren't tried inside the liner or cap. This sort missed its lab check, of activation energies along wires' interfaces. Differences between liners or caps were off by 0.39 eV, or 128% of their measured size. Real liners and caps are often amorphous, and ours are crystals. The perfect crystal's energy, from which a segregation energy counts, is corrected to a cell of 432 sites, by a method's own change there, or else by that of r²SCAN (or RPBE, for RPBE+D4). In MoSi2 and WSi2 a defect's energy can converge slowly with the cell's size. So a weak binding's sign may differ at a lower coverage. "], "members": [{"member": "coincidence interface of tetragonal MoSi2(110) with N-terminated TiN(111)", "r²SCAN": -0.13, "PBEsol": 0.1, "RPBE": -0.07}, {"member": "coincidence interface of tetragonal MoSi2(110) with O-terminated α-quartz SiO2(0001)", "note": "The clean interface already has Mo on a site of the crystal's Si (1.3 Å from the plane). Sites here are named by their atoms in the clean cell. So a guest or vacancy in such an atom's place is really on the other sublattice, and its binding includes that antisite's removal, while the other element in its place restores the crystal's order.", "r²SCAN": 0.66, "PBEsol": 0.83, "RPBE": 0.75}, {"member": "coincidence interface of tetragonal MoSi2(110) with Si-terminated 3C-SiC(111)", "r²SCAN": -0.03, "PBEsol": 0.02, "RPBE": 0.04}, {"member": "coincidence interface of tetragonal MoSi2(110) with Ta-terminated WC-type TaN(0001)", "r²SCAN": -0.57, "PBEsol": -0.53, "RPBE": -0.55}, {"member": "coincidence interface of tetragonal MoSi2(110) with Ti-terminated TiN(111)", "r²SCAN": -0.19, "PBEsol": -0.13, "RPBE": -0.17}, {"member": "coincidence interface of tetragonal MoSi2(110) with β-Si3N4(0001)", "r²SCAN": 0.54, "PBEsol": 0.71, "RPBE": 0.55}], "agreement": {"margin": 0.05, "all methods": {"on_each_member's_sign": {"agree": 4, "disagree": 1, "too_close_to_tell": 1}, "on_each_pair's_order": {"agree": 14, "disagree": 1}}, "PBEsol against r²SCAN": {"on_each_member's_sign": {"agree": 4, "disagree": 1, "too_close_to_tell": 1}, "on_each_pair's_order": {"agree": 14, "disagree": 1}, "mean_difference": 0.12, "mean_absolute_difference_as_percent_of_the_mean_size": 34.0, "mean_absolute_difference_in_changes_between_members_as_percent_of_their_mean_size": 16.8}, "RPBE against r²SCAN": {"on_each_member's_sign": {"agree": 5, "disagree": 0, "too_close_to_tell": 1}, "on_each_pair's_order": {"agree": 15, "disagree": 0}, "mean_difference": 0.045, "mean_absolute_difference_as_percent_of_the_mean_size": 12.7, "mean_absolute_difference_in_changes_between_members_as_percent_of_their_mean_size": 7.0}}}]}